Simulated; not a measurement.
{"formula": "BaHfZn4", "space_group": "P6/mmm", "property": "plasma frequency and Fermi velocity", "method": {"name": "r²SCAN", "program": "The DFT code and BoltzTraP2 26.3.1", "known_error": "In our tests on 28 metals, its plasma frequencies missed the measured ones by 13% in the median and were mostly too high, most of all in the magnets Fe and FeSn, at 1.7 and 2.6 times the measured."}, "notes": ["BoltzTraP2 interpolated the bands from 819 irreducible k-points. The sums over the Fermi surface are at 300 K, without spin–orbit coupling. The plasma frequency is Drude's, unscreened. All electrons are taken to have one mean free path λ, which isn't calculated. Correlations that make electrons heavier are left out."], "structure": {"cell": {"a": 4.373, "c": 7.92}, "sites": [["Ba", "1a", 0, 0, 0], ["Hf", "1b", 0, 0, 0.5], ["Zn", "4h", "1/3", "2/3", 0.3254]], "relaxed_in": "r²SCAN", "starting_structure": "a guess, made by putting other elements into a known structure and scaling its cell"}, "values": {"plasma_frequency_eV": 3.61, "rms_fermi_velocity_1e5_m_per_s": 4.34, "resistivity_times_mean_free_path_1e-16_ohm_m2": 18.3, "lowest_plasma_frequency_eV": 1.84, "highest_plasma_frequency_eV": 4.23, "resistivity_times_mean_free_path_along_best_axis_1e-16_ohm_m2": 14.0, "resistivity_times_mean_free_path_along_worst_axis_1e-16_ohm_m2": 47.5}, "ground_state": {"method": "r²SCAN", "program": "dft", "energy_above_hull_meV_per_atom": 0, "magnetic_order": "none"}, "notes_on_the_results": {"notes": ["The plasma frequency is 4.23 eV in the ab plane and 1.84 along c, with a root mean square of 3.61. On their own k-mesh, these sums have 0.58 states per eV and atom at the Fermi level.", "The resistivity times λ is 14.0 × 10⁻¹⁶ Ω m² in the ab plane and 47.5 along c, with a harmonic mean of 18.3."]}, "run_times": {"this_property": ["r²SCAN single point with band energies, 2 runs (6 atoms, 405 k-points): 13 s (bands at 64 k-points) and 14 s (bands at 135 k-points) on 4 vCPUs (AMD EPYC).", "r²SCAN single point with band energies, 5 runs (6 atoms, 405 k-points): from 7 s (bands at 336 k-points) to 12 s (bands at 320 k-points) on 16 vCPUs (AMD EPYC), summing to 52 s.", "BoltzTraP2, band interpolation and Boltzmann transport, 4 runs (6 atoms, 4 bands): from 7 s (64 irreducible k-points) to 14 s (819 irreducible k-points) on 4 vCPUs (AMD EPYC), summing to 37 s.", "Together these used 18 vCPU-minutes."]}}